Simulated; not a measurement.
{"property": "energy of slip along a plane", "host": "ZrSi2", "host_structure": "C49", "slip": "slip by [1 0 0] on (0 1 0)", "series": ["The slip by [1 0 0] on (0 1 0) in C49 crystals", "Slip in C49 ZrSi2"], "definition": "It's the generalised stacking-fault energy: the excess over the perfect crystal, for each unit of area, as the crystal above a plane slips on that below. Its highest value is the unstable fault energy, and isn't a dislocation's Peierls barrier. On the straight path the atoms and the cell relax only along the normal. Its second half mirrors its first. On the free path they also relax sideways, at right angles to the vector. No atom relaxes along the vector, and the plane keeps its smallest cell, so a lower route may exist. This slip was chosen for its wide gap and short vector, and needn't be one that the crystal uses. Where the plane has unlike gaps between its layers of atoms, the curve is for one of them, which the structure shows.", "method": "r²SCAN, with plane waves and PAW, in a leaning periodic cell of 18 atoms with no vacuum, and one slip plane in its 22 Å. The learned potential PET-MAD mapped 143 shifts, up to 1.3 Å to either side of the straight path, in each of 3 gaps between atomic planes, and chose the gap. Its lowest route gave the free path's starts. The plane waves faded out smoothly about a cutoff of 300 eV, with Gaussian smearing of 0.2 eV, and energies are taken to zero width. It was relaxed on 9×9×1 k-points, and its energy is on 15×15×2. The DFT code's search for lower electronic states ran on each final structure, and included magnetic ones. PBEsol, RPBE and LDA repeated the highest points as single points on r²SCAN's structures, at 300, 300 and 300 eV. The structures were scaled by 0.993 for PBEsol, 1.007 for RPBE and 0.987 for LDA, which brings the pure host to that functional's own volume. There is no spin–orbit coupling, and no vibration or temperature. Neighbours are listed out to 3.17 Å, or to 1.22 times the nearest one's distance if that is more.", "known_errors": "The energy of slip hasn't been checked against measurements. Cells half as long again moved six curves' tops by 0.3% on average. A search on a wider grid, with about four times the points, found no lower unbroken path for any of 20 curves drawn at random.", "doubts": ["Some of these results are doubtful; see the notes after them."], "geometry_r2SCAN": {"vector_in_the_printed_cells_ang": [0.0, -3.688, 0.0], "its_length_ang": 3.688, "gap_between_the_atomic_planes_ang": 1.537}, "straight_path": {"highest_energy_mJ_per_m2": {"r2SCAN": 2224, "PBEsol": 2329, "RPBE": 2026, "LDA": 2434}, "agreement": "The methods agree on the sign. They span 408, or 18% of their mean size.", "its_share_of_the_vector": 0.5, "steepest_slope_r2SCAN_GPa": 23.77, "curve_r2SCAN": {"share_of_the_vector": [0.071, 0.143, 0.214, 0.286, 0.357, 0.429, 0.5], "energy_mJ_per_m2": [137, 505, 1011, 1620, 2093, 2210, 2224], "restoring_stress_GPa": [10.0, 17.13, 21.24, 22.91, 9.19, 1.65, 0.0], "expansion_along_the_normal_ang": [0.06, 0.17, 0.34, 0.57, 0.94, 1.09, 1.12], "largest_moment_muB": [0.0, 0.0, 0.0, 0.0, 0.0, 0.14, 0.18], "shortest_distance_across_the_plane_ang": ["Si–Si 2.41", "Si–Si 2.45", "Si–Si 2.50", "Si–Si 2.55", "Si–Si 2.56", "Si–Si 2.67", "Si–Zr 2.71"]}, "at_the_highest_point_r2SCAN": {"on_the_coarser_mesh_mJ_per_m2": 2193, "nearest_inequivalent_atoms": [{"element": "Si", "height_ang": -4.26, "neighbours_ang": "4 Si at 2.600, 2 Zr at 2.789, 2 Zr at 2.848", "bader_charge_e": -0.64, "moment_muB": 0.0}, {"element": "Si", "height_ang": -4.24, "neighbours_ang": "4 Si at 2.600, 2 Zr at 2.786, 2 Zr at 2.852", "bader_charge_e": -0.64, "moment_muB": 0.0}, {"element": "Zr", "height_ang": -2.15, "neighbours_ang": "1 Si at 2.710, 4 Si at 2.788, 4 Si at 3.051", "bader_charge_e": 1.46, "moment_muB": 0.18}, {"element": "Si", "height_ang": -0.56, "neighbours_ang": "1 Zr at 2.710, 4 Si at 2.828, 4 Zr at 3.051", "bader_charge_e": -0.74, "moment_muB": 0.08}], "cell_ang": [[3.666, 0.0, 0.0], [0.0, 3.688, 0.0], [0.0, 0.0, 23.418]], "atoms_ang": ["Si 0.916 0.000 0.243", "Zr 2.749 1.844 1.014", "Si 2.749 0.000 3.184", "Si 0.916 1.844 3.199", "Zr 0.916 0.000 5.287", "Si 2.749 1.844 6.883", "Si 0.916 0.000 7.996", "Zr 2.749 1.844 9.593", "Si 2.749 0.000 11.681", "Si 0.916 1.844 11.696", "Zr 0.916 0.000 13.866", "Si 2.749 1.844 14.636", "Si 0.916 1.844 16.178", "Zr 2.749 0.000 17.002", "Si 2.749 1.844 19.145", "Si 0.916 0.000 19.153", "Zr 0.916 1.844 21.296", "Si 2.749 0.000 22.120"]}}, "free_path": "It leapt 1.8 Å sideways between two points, past a ridge that wasn't calculated, so it gives no barrier.", "perfect_crystal_r2SCAN": {"space_group": "Cmcm (63)", "unstrained_cell_to_which_the_indices_refer": {"a_ang": 3.688, "b_ang": 14.868, "c_ang": 3.666, "alpha": 90.0, "beta": 90.0, "gamma": 90.0}, "bulk_modulus_at_fixed_shape_and_sites_GPa": 136, "atoms": [{"element": "Si", "neighbours_ang": "2 Si at 2.392, 4 Zr at 2.722, 2 Zr at 2.981", "bader_charge_e": -0.87}, {"element": "Zr", "neighbours_ang": "4 Si at 2.722, 4 Si at 2.823, 2 Si at 2.981", "bader_charge_e": 1.43}, {"element": "Si", "neighbours_ang": "4 Si at 2.600, 4 Zr at 2.823", "bader_charge_e": -0.56}]}, "notes_on_the_results": {"doubts": ["r²SCAN gave atoms moments of up to 0.18 μB, though the host isn't a magnet. It tends to overstate metals' magnetism."]}, "run_times": ["r²SCAN relaxation of the perfect crystal, in the DFT code (6 atoms): 72 s on 8 vCPUs (AMD EPYC).", "a search of paths of slip on the learned potential PET-MAD (12 atoms): 44 s on 16 vCPUs (AMD EPYC).", "r²SCAN single points of the perfect crystal, in the DFT code (18 atoms): 68 s on 8 vCPUs (AMD EPYC).", "r²SCAN relaxations and single points along a slip, in the DFT code, 3 runs (18 atoms): 82 to 1,128 s each on 16 vCPUs (AMD EPYC).", "PBEsol search for the perfect crystal's volume, in the DFT code (6 atoms): 22 s on 8 vCPUs (AMD EPYC).", "PBEsol single points on r²SCAN's structures, in the DFT code (18 atoms): 61 s on 16 vCPUs (AMD EPYC).", "RPBE search for the perfect crystal's volume, in the DFT code (6 atoms): 22 s on 8 vCPUs (AMD EPYC).", "RPBE single points on r²SCAN's structures, in the DFT code (18 atoms): 81 s on 16 vCPUs (AMD EPYC).", "LDA search for the perfect crystal's volume, in the DFT code (6 atoms): 21 s on 8 vCPUs (AMD EPYC).", "LDA single points on r²SCAN's structures, in the DFT code (18 atoms): 53 s on 16 vCPUs (AMD EPYC)."]}